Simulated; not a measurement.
{"material": "Fm-3m Ag(111) on R-3 CrI₃(0001)", "family": "metals on semiconductors and insulators", "design": {"substrate": "CrI3", "film": "Ag", "fit": 1}, "method": "One abrupt interface between two stoichiometric slabs in vacuum, at 0 K, with the film strained to the substrate. Indices are on the axes of each space group's standard setting. Each crystal was relaxed beforehand in r²SCAN+rVV10 in VASP. The learned potential PET-MAD ranked its faces and endings, and with D3 chose the arrangement, and but for magnetic metals and some other magnets set the film's thinning and inner displacements and each slab's far face, which DFT holds as they are. r²SCAN+rVV10 in our DFT code (PAW, 480 eV, dipole correction) relaxed up to 6 Å on each side of the interface, and the same atoms of each slab alone, for up to three pairs of endings. The values are those of the pair with the highest work of separation less the cost of its two cuts, which is the potential's less what the bare slabs gain in DFT. Band edges are those of the unstrained bulk crystals in HSE06, plus any spin–orbit shift from r²SCAN in VASP, lined up by the atoms' potentials in each slab's middle, and followed to the interface along any field there.", "check_against_measurements": {"summary": "The barriers were compared with published measurements on 249 pairs, whatever face was measured and with a pair's two barriers related by its measured gap, and were 0.45 eV off for electrons and 0.53 for holes (root mean square), with the largest misses on wide gaps. Their differences between two substrates under one metal beat predicting none, though for electrons only narrowly without the gaps of over 5 eV, but those between two metals on one substrate didn't: they were 0.44 eV off against 0.38, though 70% of those measured at 0.2 eV or more had the right sign. The works were compared with those of 62 pairs, mostly from liquid drops on ceramics or glass and then raised by 28% (the median by which the solid metals' calculated surface energies exceed their liquids' measured surface tensions), and were 0.76 J/m² too high on average, most of all on nitrides, SiC and diamond, and their differences were worse than predicting none (1.04 against 0.54 J/m²). The dipole is unchecked. Where two metals' barriers were calculated to differ by 0.65 eV or more, the measured difference was typically a third of that, so a ranking of metals is the calculation's, and may not hold in real contacts. The 25 electron barriers that were calculated at 0.6 eV or less, with 1.5 eV or more for holes, were 0.5 eV too low on average. About a fifth of the library was added after this comparison: most of its magnets, ordered alloys and semimetals, every crystal of over 24 atoms, and those with Pr, Nd or a noble gas. Eleven electron barriers with those metals, seven of them Cr's, were then 0.77 eV off, or 0.43 without Cr on BN, which was 2.2 eV too low. Three more were stopped unfinished.", "properties": {"electron barrier": {"bar": "missed, with an error in a change of substrate of 0.63 eV, against a bar of 0.40 and 1.31 for predicting no change", "least_change_taken_as_resolved": "0.65 eV"}, "hole barrier": {"bar": "missed, with an error in a change of substrate of 0.80 eV, against a bar of 0.40 and 1.71 for predicting no change", "least_change_taken_as_resolved": "0.8 eV"}}, "failed": {"a barrier's change between two metals on one substrate": "an error of 0.44 eV, against a bar of 0.40 and 0.38 for predicting no change", "work of separation": "an error in a change of 1.04 J/m², against a bar of 0.45 and 0.54 for predicting no change"}}, "warnings": ["HSE06 can miss a magnet's gap by over 1 eV. It makes those of iron(III)'s and chromium(III)'s oxides too wide, and those of manganese(II)'s compounds too narrow.", "Nothing tests how far the two crystals would react in time, or whether this interface could be grown. Other faces, endings or oxygen contents can give very different values."], "caution": "Some of these results are doubtful; see the notes after them.", "substrate": {"formula": "CrI3", "space_group": "R-3", "lattice_lengths_A": [6.891, 6.891, 19.985], "face": "(0001)", "cells_in_the_ending": 1, "outer_planes_before_relaxing": "I₃, Cr₂ at 1.6 Å", "on_the_relaxed_bare_face": "each element's outermost atom lies at a depth of 0.0 Å for I and 1.6 Å for Cr", "hse06_gap_eV": 1.48, "r2scan_rvv10_gap_without_spin_orbit_coupling_eV": 1.33, "spin_orbit_coupling_included": true, "bare_ionisation_energy_eV": 5.97, "bare_electron_affinity_eV": 4.49}, "film": {"formula": "Ag", "space_group": "Fm-3m", "lattice_lengths_A": [4.083, 4.083, 4.083], "face": "(111)", "cells_in_the_ending": 1, "outer_planes_before_relaxing": "Ag, Ag at 2.4 Å", "note": "The lattice lengths are the unstrained crystal's, and the bare levels the strained film's.", "bare_work_function_eV": 4.47}, "fit": "16 cells of Ag(111) on 3 of CrI₃(0001), with [01-1] along [01-10], in 123.4 Å² and 176 atoms; the film is strained by +3.4% and +3.4% in the plane and −2.5% along its normal", "values": {"electron_barrier_eV": 0.55, "hole_barrier_eV": 0.92, "work_of_separation_J_per_m2": 0.71, "shortest_distance_across_A": 2.88, "interface_dipole_eV": -0.57}, "standard_errors": {}, "definitions": {"electron_barrier_eV": "The substrate's conduction edge less the Fermi level.", "hole_barrier_eV": "The Fermi level less the substrate's valence edge.", "work_of_separation_J_per_m2": "The energy to part the interface into two relaxed slabs, with the film still strained.", "shortest_distance_across_A": "The shortest distance between an atom of the substrate and one of the film.", "interface_dipole_eV": "How far joining raises the film's levels against the substrate's, from where a common vacuum level puts them."}, "search": ["the learned potential PET-MAD, with D3's dispersion, relaxed 32 placings, and has a work of separation of 0.44 J/m² for this one", "CrI₃ ends, before relaxing and in one cell of its face, in I₃, Cr₂ at 1.6 Å", "the potential has no spin, and was given Al in place of Cr", "in the search, magnetic CrI₃ kept its bulk's structure throughout"], "other_endings": [], "bonding": "shortest distance across 2.88 Å (Ag–I, the film's atom first); contacts within 1.17 times their covalent radii and 0.7 Å of both atoms' shortest: Ag–I 10.5 per nm² at 2.88–3.23 Å", "magnetism": ["bulk CrI₃ is ferromagnetic, with 3.2 µB on Cr and 3.0 µB for each formula unit, which came lowest from 8 collinear starts in VASP's r²SCAN before it was relaxed, by 2 meV for each magnetic atom; longer and non-collinear orders weren't tried, and the real crystal's may differ", "in our DFT code's spheres, which differ from VASP's, its magnetic atoms nearest the interface have 3.3 to 3.5 µB on Cr, against 3.1 µB on Cr at the bare face; inside the slab they have 3.1 µB on Cr", "CrI₃'s spin–orbit shifts are for one arbitrary direction of its spins", "with spins started as in the bulk, the joined cell has 75.0 µB, and its parts 72.0"], "moments_of_the_structures_atoms_bohr_magnetons": [-0.07, -0.07, -0.07, 3.07, 3.06, -0.07, -0.07, -0.07, -0.07, -0.07, -0.07, 3.07, 3.07, -0.07, -0.07, -0.07, -0.07, -0.07, -0.07, 3.07, 3.07, -0.07, -0.07, -0.07, -0.08, -0.07, -0.07, 3.42, 3.31, -0.05, -0.05, -0.06, -0.07, -0.07, -0.07, 3.07, 3.06, -0.07, -0.07, -0.07, -0.07, -0.07, -0.07, 3.07, 3.07, -0.07, -0.07, -0.07, -0.07, -0.07, -0.07, 3.07, 3.07, -0.07, -0.07, -0.07, -0.08, -0.07, -0.07, 3.47, 3.38, -0.05, -0.06, -0.05, -0.07, -0.07, -0.07, 3.07, 3.06, -0.07, -0.07, -0.07, -0.07, -0.07, -0.07, 3.07, 3.07, -0.07, -0.07, -0.07, -0.07, -0.07, -0.07, 3.07, 3.07, -0.07, -0.07, -0.07, -0.07, -0.07, -0.07, 3.3, 3.4, -0.06, -0.06, -0.06, 0.0, 0.0, 0.0, 0.0, 0.0, 0.0, 0.0, 0.0, -0.0, 0.0, 0.0, 0.0, 0.0, 0.0, 0.0, 0.0, 0.0, 0.0, -0.0, 0.0, 0.0, 0.0, 0.0, -0.0, 0.0, 0.0, 0.0, 0.0, 0.0, 0.0, 0.0, 0.0, 0.0, 0.0, 0.0, 0.0, 0.0, 0.0, -0.0, 0.0, 0.0, 0.0, 0.0, -0.0, 0.0, 0.0, 0.0, 0.0, 0.0, 0.0, 0.0, 0.0, 0.0, -0.0, 0.0, 0.0, 0.0, 0.0, 0.0, 0.0, 0.0, 0.0, 0.0, -0.0, 0.0, 0.0, 0.0, 0.0, 0.0, 0.0, 0.0, 0.0, 0.0, -0.0, 0.0, 0.0, 0.0, 0.0, -0.0, 0.0], "structure": {"cell_A": [[10.337, 5.968, 0.0], [-10.337, 5.968, 0.0], [0.0, 0.0, 50.4]], "symbols": "I I I Cr Cr I I I I I I Cr Cr I I I I I I Cr Cr I I I I I I Cr Cr I I I I I I Cr Cr I I I I I I Cr Cr I I I I I I Cr Cr I I I I I I Cr Cr I I I I I I Cr Cr I I I I I I Cr Cr I I I I I I Cr Cr I I I I I I Cr Cr I I I Ag Ag Ag Ag Ag Ag Ag Ag Ag Ag Ag Ag Ag Ag Ag Ag Ag Ag Ag Ag Ag Ag Ag Ag Ag Ag Ag Ag Ag Ag Ag Ag Ag Ag Ag Ag Ag Ag Ag Ag Ag Ag Ag Ag Ag Ag Ag Ag Ag Ag Ag Ag Ag Ag Ag Ag Ag Ag Ag Ag Ag Ag Ag Ag Ag Ag Ag Ag Ag Ag Ag Ag Ag Ag Ag Ag Ag Ag Ag Ag", "substrate_atoms": 96, "positions_from_the_learned_potential_A": [[-1.22, 6.07, 7.56], [-1.03, 9.95, 7.56], [2.24, 7.85, 7.56], [0.0, 7.96, 9.12], [3.45, 5.97, 9.13], [-2.23, 7.85, 10.68], [1.03, 9.94, 10.68], [1.2, 6.08, 10.68], [-4.66, 4.08, 14.22], [2.42, 7.96, 14.22], [-8.1, 5.86, 14.22], [0.0, 11.94, 15.78], [3.45, 9.95, 15.79], [-5.68, 5.86, 17.35], [4.47, 7.95, 17.35], [1.2, 10.06, 17.35], [2.23, 8.06, 20.88], [-1.03, 5.97, 20.88], [-1.2, 9.84, 20.88], [3.45, 9.95, 22.44], [-0.0, 7.96, 22.45], [1.22, 9.84, 24.01], [-5.87, 5.96, 24.01], [4.65, 8.07, 24.01], [-1.22, 6.07, 27.54], [-1.03, 9.95, 27.54], [2.24, 7.85, 27.54], [0.0, 7.96, 29.1], [3.45, 5.97, 29.11], [-2.23, 7.85, 30.67], [1.03, 9.94, 30.67], [1.2, 6.08, 30.67], [-8.11, 6.07, 7.56], [2.42, 3.98, 7.56], [-4.65, 7.85, 7.56], [-6.89, 7.96, 9.12], [-3.45, 5.97, 9.13], [1.22, 1.89, 10.68], [4.47, 3.97, 10.68], [-5.69, 6.08, 10.68], [-1.22, 10.05, 14.22], [-4.47, 7.96, 14.22], [5.69, 5.86, 14.22], [3.45, 5.97, 15.78], [6.89, 3.98, 15.79], [8.11, 5.86, 17.35], [-2.42, 7.95, 17.35], [4.65, 4.09, 17.35], [-4.66, 8.06, 20.88], [-7.92, 5.97, 20.88], [2.24, 3.87, 20.88], [-3.45, 9.95, 22.44], [3.45, 1.99, 22.45], [4.66, 3.88, 24.01], [7.92, 5.96, 24.01], [-2.24, 8.07, 24.01], [-8.11, 6.07, 27.54], [2.42, 3.98, 27.54], [-4.65, 7.85, 27.54], [-6.89, 7.96, 29.1], [-3.45, 5.97, 29.11], [1.22, 1.89, 30.67], [4.47, 3.97, 30.67], [-5.69, 6.08, 30.67], [5.68, 6.07, 7.56], [-4.47, 3.98, 7.56], [-1.2, 1.88, 7.56], [6.89, 7.96, 9.12], [10.34, 5.97, 9.13], [4.66, 7.85, 10.68], [-2.42, 3.97, 10.68], [8.1, 6.08, 10.68], [2.23, 4.08, 14.22], [-1.03, 2.0, 14.22], [-1.2, 5.86, 14.22], [-3.45, 5.97, 15.78], [-0.0, 3.98, 15.79], [1.22, 5.86, 17.35], [1.03, 1.98, 17.35], [-2.24, 4.09, 17.35], [-1.22, 2.09, 20.88], [5.87, 5.97, 20.88], [-4.65, 3.87, 20.88], [0.0, 3.98, 22.44], [-3.45, 1.99, 22.45], [-2.23, 3.88, 24.01], [1.03, 5.96, 24.01], [1.2, 2.1, 24.01], [5.68, 6.07, 27.54], [-4.47, 3.98, 27.54], [-1.2, 1.88, 27.54], [6.89, 7.96, 29.1], [10.34, 5.97, 29.11], [4.66, 7.85, 30.67], [-2.42, 3.97, 30.67], [8.1, 6.08, 30.67], [0.64, 6.19, 42.84], [-0.22, 4.7, 40.55], [1.5, 4.7, 38.26], [0.64, 6.2, 36.0], [-0.22, 4.69, 33.73], [0.64, 9.18, 42.84], [-0.22, 7.68, 40.55], [1.5, 7.68, 38.26], [0.63, 9.18, 35.99], [-0.23, 7.69, 33.73], [-9.7, 6.19, 42.84], [-0.22, 10.67, 40.55], [1.5, 10.67, 38.26], [-9.71, 6.19, 35.98], [-0.23, 10.66, 33.7], [0.64, 3.21, 42.84], [-0.22, 1.72, 40.55], [1.5, 1.72, 38.26], [0.64, 3.21, 35.99], [-0.22, 1.72, 33.72], [3.22, 7.68, 42.84], [2.36, 6.19, 40.55], [4.08, 6.19, 38.26], [3.23, 7.68, 35.98], [2.36, 6.2, 33.71], [-7.12, 4.7, 42.84], [2.36, 9.18, 40.55], [4.08, 9.18, 38.26], [-7.11, 4.71, 35.99], [2.37, 9.19, 33.72], [-7.12, 7.68, 42.84], [-7.97, 6.19, 40.55], [-6.25, 6.19, 38.26], [-7.11, 7.69, 35.98], [-7.98, 6.2, 33.71], [3.22, 4.7, 42.84], [2.36, 3.21, 40.55], [4.08, 3.21, 38.26], [3.22, 4.71, 35.98], [2.36, 3.22, 33.72], [-4.53, 3.21, 42.84], [4.95, 7.68, 40.55], [6.67, 7.68, 38.26], [-4.53, 3.2, 35.98], [4.95, 7.68, 33.69], [-4.53, 6.19, 42.84], [-5.39, 4.7, 40.55], [-3.67, 4.7, 38.26], [-4.53, 6.19, 35.99], [-5.4, 4.7, 33.72], [-4.53, 9.18, 42.84], [-5.39, 7.68, 40.55], [-3.67, 7.68, 38.26], [-4.54, 9.18, 35.98], [-5.39, 7.68, 33.7], [5.81, 6.19, 42.84], [4.95, 4.7, 40.55], [6.67, 4.7, 38.26], [5.81, 6.2, 35.97], [4.94, 4.71, 33.71], [-1.95, 4.7, 42.84], [-2.81, 3.21, 40.55], [-1.09, 3.21, 38.26], [-1.95, 4.7, 35.99], [-2.82, 3.22, 33.71], [-1.95, 7.68, 42.84], [-2.81, 6.19, 40.55], [-1.09, 6.19, 38.26], [-1.95, 7.69, 36.0], [-2.8, 6.2, 33.72], [-1.95, 10.67, 42.84], [-2.81, 9.18, 40.55], [-1.09, 9.18, 38.26], [-1.95, 10.68, 35.98], [-2.82, 9.19, 33.72], [-1.95, 1.72, 42.84], [7.53, 6.19, 40.55], [9.25, 6.19, 38.26], [-1.95, 1.72, 35.98], [7.52, 6.2, 33.7]], "relaxed_positions_A": [[-1.22, 6.07, 7.56], [-1.03, 9.95, 7.56], [2.24, 7.85, 7.56], [0.0, 7.96, 9.12], [3.45, 5.97, 9.13], [-2.23, 7.85, 10.68], [1.03, 9.94, 10.68], [1.2, 6.08, 10.68], [-4.66, 4.08, 14.22], [2.42, 7.96, 14.22], [-8.1, 5.86, 14.22], [0.0, 11.94, 15.78], [3.45, 9.95, 15.79], [-5.68, 5.86, 17.35], [4.47, 7.95, 17.35], [1.2, 10.06, 17.35], [2.23, 8.06, 20.88], [-1.03, 5.97, 20.88], [-1.2, 9.84, 20.88], [3.45, 9.95, 22.44], [0.0, 7.96, 22.45], [1.22, 9.84, 24.01], [-5.87, 5.96, 24.01], [4.65, 8.07, 24.01], [-1.2, 6.05, 27.67], [-1.05, 9.94, 27.64], [2.25, 7.88, 27.63], [0.01, 7.97, 29.2], [3.45, 5.96, 29.14], [-2.25, 7.88, 30.93], [1.07, 9.95, 30.9], [1.2, 6.01, 30.87], [-8.11, 6.07, 7.56], [2.42, 3.98, 7.56], [-4.65, 7.85, 7.56], [-6.89, 7.96, 9.12], [-3.45, 5.97, 9.13], [1.22, 1.89, 10.68], [4.47, 3.97, 10.68], [-5.69, 6.08, 10.68], [-1.22, 10.05, 14.22], [-4.47, 7.96, 14.22], [5.69, 5.86, 14.22], [3.45, 5.97, 15.78], [6.89, 3.98, 15.79], [8.11, 5.86, 17.35], [-2.42, 7.95, 17.35], [4.65, 4.09, 17.35], [-4.66, 8.06, 20.88], [-7.92, 5.97, 20.88], [2.24, 3.87, 20.88], [-3.45, 9.95, 22.44], [3.45, 1.99, 22.45], [4.66, 3.88, 24.01], [7.92, 5.96, 24.01], [-2.24, 8.07, 24.01], [-8.09, 6.05, 27.66], [2.36, 4.01, 27.61], [-4.61, 7.85, 27.64], [-6.9, 7.98, 29.15], [-3.45, 5.95, 29.19], [1.17, 1.92, 30.91], [4.55, 4.0, 30.76], [-5.68, 6.04, 30.91], [5.68, 6.07, 7.56], [-4.47, 3.98, 7.56], [-1.2, 1.88, 7.56], [6.89, 7.96, 9.12], [10.34, 5.97, 9.13], [4.66, 7.85, 10.68], [-2.42, 3.97, 10.68], [8.1, 6.08, 10.68], [2.23, 4.08, 14.22], [-1.03, 2.0, 14.22], [-1.2, 5.86, 14.22], [-3.45, 5.97, 15.78], [0.0, 3.98, 15.79], [1.22, 5.86, 17.35], [1.03, 1.98, 17.35], [-2.24, 4.09, 17.35], [-1.22, 2.09, 20.88], [5.87, 5.97, 20.88], [-4.65, 3.87, 20.88], [0.0, 3.98, 22.44], [-3.45, 1.99, 22.45], [-2.23, 3.88, 24.01], [1.03, 5.96, 24.01], [1.2, 2.1, 24.01], [5.68, 6.05, 27.57], [-4.51, 3.99, 27.61], [-1.19, 1.92, 27.6], [6.89, 7.96, 29.11], [10.33, 5.98, 29.17], [4.62, 7.93, 30.75], [-2.34, 3.94, 30.8], [8.03, 6.01, 30.75], [0.65, 6.2, 42.73], [-0.21, 4.7, 40.44], [1.51, 4.7, 38.16], [0.63, 6.2, 35.88], [-0.22, 4.69, 33.62], [0.65, 9.18, 42.73], [-0.21, 7.69, 40.44], [1.51, 7.69, 38.16], [0.63, 9.17, 35.88], [-0.23, 7.68, 33.62], [-9.68, 6.2, 42.73], [-0.21, 10.67, 40.44], [1.51, 10.67, 38.16], [-9.71, 6.19, 35.87], [-0.23, 10.65, 33.59], [0.65, 3.21, 42.73], [-0.21, 1.72, 40.44], [1.51, 1.72, 38.16], [0.64, 3.21, 35.88], [-0.24, 1.73, 33.61], [3.24, 7.69, 42.73], [2.38, 6.2, 40.44], [4.1, 6.2, 38.16], [3.22, 7.69, 35.87], [2.35, 6.21, 33.61], [-7.1, 4.7, 42.73], [2.38, 9.18, 40.44], [4.1, 9.18, 38.16], [-7.12, 4.72, 35.88], [2.38, 9.19, 33.62], [-7.1, 7.69, 42.73], [-7.96, 6.2, 40.44], [-6.24, 6.2, 38.16], [-7.11, 7.69, 35.87], [-8.0, 6.21, 33.6], [3.24, 4.7, 42.73], [2.38, 3.21, 40.44], [4.1, 3.21, 38.16], [3.21, 4.72, 35.87], [2.37, 3.23, 33.61], [-4.51, 3.21, 42.73], [4.96, 7.69, 40.44], [6.68, 7.69, 38.16], [-4.53, 3.21, 35.87], [4.95, 7.67, 33.6], [-4.51, 6.2, 42.73], [-5.37, 4.7, 40.44], [-3.65, 4.7, 38.16], [-4.52, 6.19, 35.88], [-5.41, 4.69, 33.61], [-4.51, 9.18, 42.73], [-5.37, 7.69, 40.44], [-3.65, 7.69, 38.16], [-4.54, 9.17, 35.87], [-5.39, 7.67, 33.59], [5.82, 6.2, 42.73], [4.96, 4.7, 40.44], [6.68, 4.7, 38.16], [5.81, 6.19, 35.86], [4.93, 4.69, 33.61], [-1.93, 4.7, 42.73], [-2.79, 3.21, 40.44], [-1.07, 3.21, 38.16], [-1.95, 4.71, 35.88], [-2.82, 3.23, 33.6], [-1.93, 7.69, 42.73], [-2.79, 6.2, 40.44], [-1.07, 6.2, 38.16], [-1.95, 7.69, 35.89], [-2.79, 6.2, 33.62], [-1.93, 10.67, 42.73], [-2.79, 9.18, 40.44], [-1.07, 9.18, 38.16], [-1.94, 10.67, 35.87], [-2.83, 9.2, 33.61], [-1.93, 1.72, 42.73], [7.55, 6.2, 40.44], [9.27, 6.2, 38.16], [-1.95, 1.73, 35.87], [7.55, 6.2, 33.61]], "largest_force_eV_per_A": 0.072}, "notes_on_the_results": {"known_limit": "Against measurements of liquid metals on crystals with a gap, this method's works of separation did worse than predicting no change. They are those of ideal, clean faces, and can be many times the measured ones, above all on diamond, SiC and nitrides. Our DFT code often warns that a k-mesh, which is shifted off Γ, lacks the crystal's symmetry. For 107 bulk crystals with that warning, the HSE06 gaps were within 0.1 eV of VASP's. Its effect on the slabs is untested. "}, "run_times": ["structure search with the learned potential PET-MAD and D3 (176 atoms): 80 s on 16 vCPUs (Intel Xeon).", "r²SCAN+rVV10 potentials and edges of a bulk crystal in our DFT code (8 atoms): 17 s on 16 vCPUs (AMD EPYC).", "HSE06 band edges of a bulk crystal in our DFT code (8 atoms): 21 s on 16 vCPUs (AMD EPYC).", "r²SCAN+rVV10 relaxation of a slab in our DFT code (176 atoms): 2,567 s on 60 vCPUs (Intel Xeon).", "r²SCAN+rVV10 single point of a slab in our DFT code (176 atoms): 263 s on 60 vCPUs (AMD EPYC).", "r²SCAN+rVV10 relaxation of a slab in our DFT code, 2 runs (80 to 96 atoms): 69 to 72 s each on 16 vCPUs (AMD EPYC, Intel Xeon).", "r²SCAN+rVV10 single point of a slab in our DFT code, 2 runs (80 to 96 atoms): 71 to 74 s each on 16 vCPUs (AMD EPYC).", "r²SCAN+rVV10 relaxation of a slab in our DFT code, with no result as it stopped with an error, 2 runs: 2,549 to 3,889 s each on 16 vCPUs (AMD EPYC, Intel Xeon).", "r²SCAN+rVV10 single point of a slab in our DFT code, with no result as it stopped with an error, 2 runs: 459 to 505 s each on 16 vCPUs (AMD EPYC)."]}